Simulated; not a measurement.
{"material": "P6₃/mmc Hf(0001) on P4/nmm WO₃(001)", "family": "metals on semiconductors and insulators", "design": {"substrate": "WO3", "film": "Hf", "fit": 1}, "method": "One abrupt interface between two stoichiometric slabs in vacuum, at 0 K, with the film strained to the substrate. Indices are on the axes of each space group's standard setting. Each crystal was relaxed beforehand in r²SCAN+rVV10 in VASP. The learned potential PET-MAD ranked its faces and endings, and with D3 chose the arrangement, and but for magnetic metals and some other magnets set the film's thinning and inner displacements and each slab's far face, which DFT holds as they are. r²SCAN+rVV10 in our DFT code (PAW, 480 eV, dipole correction) relaxed up to 6 Å on each side of the interface, and the same atoms of each slab alone, for up to three pairs of endings. The values are those of the pair with the highest work of separation less the cost of its two cuts, which is the potential's less what the bare slabs gain in DFT. Band edges are those of the unstrained bulk crystals in HSE06, plus any spin–orbit shift from r²SCAN in VASP, lined up by the atoms' potentials in each slab's middle, and followed to the interface along any field there.", "check_against_measurements": {"summary": "The barriers were compared with published measurements on 249 pairs, whatever face was measured and with a pair's two barriers related by its measured gap, and were 0.45 eV off for electrons and 0.53 for holes (root mean square), with the largest misses on wide gaps. Their differences between two substrates under one metal beat predicting none, though for electrons only narrowly without the gaps of over 5 eV, but those between two metals on one substrate didn't: they were 0.44 eV off against 0.38, though 70% of those measured at 0.2 eV or more had the right sign. The works were compared with those of 62 pairs, mostly from liquid drops on ceramics or glass and then raised by 28% (the median by which the solid metals' calculated surface energies exceed their liquids' measured surface tensions), and were 0.76 J/m² too high on average, most of all on nitrides, SiC and diamond, and their differences were worse than predicting none (1.04 against 0.54 J/m²). The dipole is unchecked. Where two metals' barriers were calculated to differ by 0.65 eV or more, the measured difference was typically a third of that, so a ranking of metals is the calculation's, and may not hold in real contacts. The 25 electron barriers that were calculated at 0.6 eV or less, with 1.5 eV or more for holes, were 0.5 eV too low on average. About a fifth of the library was added after this comparison: most of its magnets, ordered alloys and semimetals, every crystal of over 24 atoms, and those with Pr, Nd or a noble gas. Eleven electron barriers with those metals, seven of them Cr's, were then 0.77 eV off, or 0.43 without Cr on BN, which was 2.2 eV too low. Three more were stopped unfinished.", "properties": {"electron barrier": {"bar": "missed, with an error in a change of substrate of 0.63 eV, against a bar of 0.40 and 1.31 for predicting no change", "least_change_taken_as_resolved": "0.65 eV"}, "hole barrier": {"bar": "missed, with an error in a change of substrate of 0.80 eV, against a bar of 0.40 and 1.71 for predicting no change", "least_change_taken_as_resolved": "0.8 eV"}}, "failed": {"a barrier's change between two metals on one substrate": "an error of 0.44 eV, against a bar of 0.40 and 0.38 for predicting no change", "work of separation": "an error in a change of 1.04 J/m², against a bar of 0.45 and 0.54 for predicting no change"}}, "known_limit": "Against measurements of liquid metals on crystals with a gap, this method's works of separation did worse than predicting no change. They are those of ideal, clean faces, and can be many times the measured ones, above all on diamond, SiC and nitrides.", "warnings": ["Nothing tests how far the two crystals would react in time, or whether this interface could be grown. Other faces, endings or oxygen contents can give very different values."], "caution": "Some of these results are doubtful; see the notes after them.", "substrate": {"formula": "WO3", "space_group": "P4/nmm", "lattice_lengths_A": [5.302, 5.302, 3.92], "face": "(001)", "cells_in_the_ending": 1, "outer_planes_before_relaxing": "O, WO₄ at 2.0 Å, W at 2.3 Å (the cut goes through a plane of O₂, and leaves it partly filled, with O)", "on_the_relaxed_bare_face": "each element's outermost atom lies at a depth of 0.0 Å for O and 1.7 Å for W", "hse06_gap_eV": 1.66, "r2scan_rvv10_gap_without_spin_orbit_coupling_eV": 0.94, "spin_orbit_coupling_included": true, "bare_ionisation_energy_eV": 8.54, "bare_electron_affinity_eV": 6.88}, "film": {"formula": "Hf", "space_group": "P6_3/mmc", "lattice_lengths_A": [3.183, 3.183, 5.022], "face": "(0001)", "cells_in_the_ending": 1, "outer_planes_before_relaxing": "Hf, Hf at 2.5 Å", "note": "The lattice lengths are the unstrained crystal's, and the bare levels the strained film's.", "bare_work_function_eV": 4.7}, "fit": "10 cells of Hf(0001) on 3 of WO₃(001), with [1-100] along [100], in 84.3 Å² and 194 atoms; the film is strained by +0.0% and −3.8% in the plane and +0.7% along its normal", "values": {"electron_barrier_eV": -0.92, "hole_barrier_eV": 2.58, "work_of_separation_J_per_m2": 3.32, "shortest_distance_across_A": 1.99, "interface_dipole_eV": -1.27}, "standard_errors": {"electron_barrier_eV": 0.92, "hole_barrier_eV": 0.92, "interface_dipole_eV": 0.92}, "definitions": {"electron_barrier_eV": "The substrate's conduction edge less the Fermi level.", "hole_barrier_eV": "The Fermi level less the substrate's valence edge.", "work_of_separation_J_per_m2": "The energy to part the interface into two relaxed slabs, with the film still strained.", "shortest_distance_across_A": "The shortest distance between an atom of the substrate and one of the film.", "interface_dipole_eV": "How far joining raises the film's levels against the substrate's, from where a common vacuum level puts them.", "standard_errors": "Rough allowances for tied endings, a field in a slab, charge in r²SCAN's bands or a semimetal's gap on the k-mesh. They aren't statistical, and leave out the method's own error."}, "search": ["the learned potential PET-MAD, with D3's dispersion, relaxed 32 placings, and has a work of separation of 3.30 J/m² for this one", "WO₃ ends, before relaxing and in one cell of its face, in O, WO₄ at 2.0 Å, W at 2.3 Å (the cut goes through a plane of O₂, and leaves it partly filled, with O)", "Hf ends, before relaxing and in one cell of its face, in Hf, Hf at 2.5 Å"], "other_endings": [], "bonding": "shortest distance across 1.99 Å (Hf–O, the film's atom first); contacts within 1.17 times their covalent radii and 0.7 Å of both atoms' shortest: Hf–O 20.2 per nm² at 1.99–2.27 Å", "structure": {"cell_A": [[5.302, 0.0, 0.0], [0.0, 15.907, 0.0], [0.0, 0.0, 48.0]], "symbols": "O W O O O O W O O W O O O O W O O W O O O O W O O W O O O O W O O W O O O O W O O W O O O O W O O W O O O O W O O W O O O O W O O W O O O O W O O W O O O O W O O W O O O O W O O W O O O O W O O W O O O O W O O W O O O O W O O W O O O O W O O W O O O O W O O W O O O O W O O W O O O O W O Hf Hf Hf Hf Hf Hf Hf Hf Hf Hf Hf Hf Hf Hf Hf Hf Hf Hf Hf Hf Hf Hf Hf Hf Hf Hf Hf Hf Hf Hf Hf Hf Hf Hf Hf Hf Hf Hf Hf Hf Hf Hf Hf Hf Hf Hf Hf Hf Hf Hf", "substrate_atoms": 144, "positions_from_the_learned_potential_A": [[5.3, 2.65, 6.71], [0.01, 2.65, 8.39], [3.95, 1.3, 8.67], [1.35, 1.3, 8.67], [1.35, 4.01, 8.66], [3.94, 4.0, 8.66], [2.66, 0.0, 9.08], [5.3, 2.66, 10.71], [2.65, 15.9, 10.8], [0.0, 2.65, 12.47], [3.98, 1.33, 12.72], [1.33, 1.33, 12.72], [1.33, 3.98, 12.72], [3.98, 3.98, 12.72], [2.65, 0.0, 12.98], [0.0, 2.65, 14.64], [2.65, 0.0, 14.73], [0.0, 2.65, 16.39], [3.98, 1.33, 16.64], [1.33, 1.33, 16.64], [1.33, 3.98, 16.64], [3.98, 3.98, 16.64], [2.65, 0.0, 16.9], [0.0, 2.65, 18.56], [2.65, 0.0, 18.65], [0.0, 2.65, 20.31], [3.98, 1.33, 20.57], [1.33, 1.33, 20.57], [1.33, 3.98, 20.57], [3.98, 3.98, 20.57], [2.65, 0.0, 20.82], [0.0, 2.65, 22.48], [2.65, 0.0, 22.57], [0.0, 2.65, 24.23], [3.98, 1.33, 24.49], [1.33, 1.33, 24.49], [1.33, 3.98, 24.49], [3.98, 3.98, 24.49], [2.67, 0.0, 24.53], [5.19, 2.91, 26.58], [2.83, 0.0, 26.45], [0.06, 2.73, 28.32], [4.0, 1.45, 28.81], [1.34, 1.36, 28.24], [1.43, 3.89, 29.14], [4.05, 4.23, 28.9], [2.61, 0.0, 28.24], [2.66, 0.0, 30.29], [5.3, 7.95, 6.71], [0.01, 7.96, 8.39], [3.95, 6.6, 8.67], [1.35, 6.6, 8.67], [1.35, 9.31, 8.66], [3.94, 9.3, 8.66], [2.66, 5.3, 9.08], [5.3, 7.96, 10.71], [2.65, 5.3, 10.8], [0.0, 7.95, 12.47], [3.98, 6.63, 12.72], [1.33, 6.63, 12.72], [1.33, 9.28, 12.72], [3.98, 9.28, 12.72], [2.65, 5.3, 12.98], [0.0, 7.95, 14.64], [2.65, 5.3, 14.73], [0.0, 7.95, 16.39], [3.98, 6.63, 16.64], [1.33, 6.63, 16.64], [1.33, 9.28, 16.64], [3.98, 9.28, 16.64], [2.65, 5.3, 16.9], [0.0, 7.95, 18.56], [2.65, 5.3, 18.65], [0.0, 7.95, 20.31], [3.98, 6.63, 20.57], [1.33, 6.63, 20.57], [1.33, 9.28, 20.57], [3.98, 9.28, 20.57], [2.65, 5.3, 20.82], [0.0, 7.95, 22.48], [2.65, 5.3, 22.57], [0.0, 7.95, 24.23], [3.98, 6.63, 24.49], [1.33, 6.63, 24.49], [1.33, 9.28, 24.49], [3.98, 9.28, 24.49], [2.63, 5.29, 24.52], [0.44, 7.95, 26.37], [2.45, 5.07, 26.51], [5.24, 7.96, 28.03], [3.89, 6.69, 27.87], [1.13, 6.51, 28.75], [1.13, 9.4, 28.75], [3.9, 9.24, 27.87], [2.65, 5.38, 28.25], [3.07, 6.28, 30.19], [5.3, 13.26, 6.71], [0.01, 13.26, 8.39], [3.95, 11.9, 8.67], [1.35, 11.9, 8.67], [1.35, 14.61, 8.66], [3.94, 14.6, 8.66], [2.66, 10.61, 9.08], [5.3, 13.26, 10.71], [2.65, 10.6, 10.8], [0.0, 13.26, 12.47], [3.98, 11.93, 12.72], [1.33, 11.93, 12.72], [1.33, 14.58, 12.72], [3.98, 14.58, 12.72], [2.65, 10.6, 12.98], [0.0, 13.26, 14.64], [2.65, 10.6, 14.73], [0.0, 13.26, 16.39], [3.98, 11.93, 16.64], [1.33, 11.93, 16.64], [1.33, 14.58, 16.64], [3.98, 14.58, 16.64], [2.65, 10.6, 16.9], [0.0, 13.26, 18.56], [2.65, 10.6, 18.65], [0.0, 13.26, 20.31], [3.98, 11.93, 20.57], [1.33, 11.93, 20.57], [1.33, 14.58, 20.57], [3.98, 14.58, 20.57], [2.65, 10.6, 20.82], [0.0, 13.26, 22.48], [2.65, 10.6, 22.57], [0.0, 13.26, 24.23], [3.98, 11.93, 24.49], [1.33, 11.93, 24.49], [1.33, 14.58, 24.49], [3.98, 14.58, 24.49], [2.63, 10.62, 24.52], [5.2, 13.0, 26.58], [2.44, 10.83, 26.51], [0.06, 13.18, 28.32], [4.05, 11.69, 28.9], [1.43, 12.02, 29.14], [1.34, 14.56, 28.24], [3.99, 14.46, 28.81], [2.66, 10.53, 28.26], [3.08, 9.62, 30.19], [3.86, 4.77, 41.29], [4.69, 3.18, 38.85], [3.86, 4.78, 36.28], [4.7, 3.14, 33.7], [3.99, 4.68, 31.1], [3.86, 7.95, 41.29], [4.69, 6.36, 38.85], [3.86, 7.96, 36.28], [4.7, 6.34, 33.72], [3.82, 7.95, 31.29], [1.21, 6.36, 41.29], [2.04, 4.77, 38.85], [1.21, 6.37, 36.28], [2.04, 4.82, 33.67], [1.16, 6.44, 30.96], [3.86, 11.14, 41.29], [4.69, 9.54, 38.85], [3.86, 11.14, 36.28], [4.69, 9.57, 33.72], [3.98, 11.23, 31.11], [1.21, 9.55, 41.29], [2.04, 7.95, 38.85], [1.21, 9.55, 36.28], [1.99, 7.96, 33.63], [1.16, 9.48, 30.96], [3.86, 14.32, 41.29], [4.69, 12.73, 38.85], [3.86, 14.32, 36.28], [4.7, 12.77, 33.71], [4.01, 14.36, 30.96], [1.21, 12.73, 41.29], [2.04, 11.14, 38.85], [1.21, 12.73, 36.28], [2.04, 11.09, 33.66], [1.28, 12.71, 31.2], [3.86, 1.59, 41.29], [4.69, 0.0, 38.85], [3.86, 1.6, 36.28], [4.57, 0.0, 33.78], [4.02, 1.55, 30.95], [1.21, 0.0, 41.29], [2.04, 14.32, 38.85], [1.21, 0.01, 36.28], [2.05, 14.24, 33.8], [1.15, 0.0, 31.59], [1.21, 3.18, 41.29], [2.04, 1.59, 38.85], [1.21, 3.19, 36.28], [2.04, 1.67, 33.81], [1.29, 3.19, 31.2]], "relaxed_positions_A": [[5.3, 2.65, 6.71], [0.01, 2.65, 8.39], [3.95, 1.3, 8.67], [1.35, 1.3, 8.67], [1.35, 4.01, 8.66], [3.94, 4.0, 8.66], [2.66, 0.0, 9.08], [5.3, 2.66, 10.71], [2.65, 15.9, 10.8], [0.0, 2.65, 12.47], [3.98, 1.33, 12.72], [1.33, 1.33, 12.72], [1.33, 3.98, 12.72], [3.98, 3.98, 12.72], [2.65, 0.0, 12.98], [0.0, 2.65, 14.64], [2.65, 0.0, 14.73], [0.0, 2.65, 16.39], [3.98, 1.33, 16.64], [1.33, 1.33, 16.64], [1.33, 3.98, 16.64], [3.98, 3.98, 16.64], [2.65, 0.0, 16.9], [0.0, 2.65, 18.56], [2.65, 0.0, 18.65], [0.0, 2.65, 20.31], [3.98, 1.33, 20.57], [1.33, 1.33, 20.57], [1.33, 3.98, 20.57], [3.98, 3.98, 20.57], [2.65, 0.0, 20.82], [0.0, 2.65, 22.48], [2.65, 0.0, 22.57], [0.0, 2.65, 24.23], [3.98, 1.33, 24.49], [1.33, 1.33, 24.49], [1.33, 3.98, 24.49], [3.98, 3.98, 24.49], [2.67, -0.0, 24.52], [5.2, 2.84, 26.48], [2.9, -0.0, 26.44], [0.04, 2.69, 28.22], [3.97, 1.46, 28.76], [1.31, 1.3, 28.16], [1.45, 3.77, 28.91], [4.16, 4.22, 28.82], [2.62, 0.0, 28.21], [2.67, 0.0, 30.24], [5.3, 7.95, 6.71], [0.01, 7.96, 8.39], [3.95, 6.6, 8.67], [1.35, 6.6, 8.67], [1.35, 9.31, 8.66], [3.94, 9.3, 8.66], [2.66, 5.3, 9.08], [5.3, 7.96, 10.71], [2.65, 5.3, 10.8], [0.0, 7.95, 12.47], [3.98, 6.63, 12.72], [1.33, 6.63, 12.72], [1.33, 9.28, 12.72], [3.98, 9.28, 12.72], [2.65, 5.3, 12.98], [0.0, 7.95, 14.64], [2.65, 5.3, 14.73], [0.0, 7.95, 16.39], [3.98, 6.63, 16.64], [1.33, 6.63, 16.64], [1.33, 9.28, 16.64], [3.98, 9.28, 16.64], [2.65, 5.3, 16.9], [0.0, 7.95, 18.56], [2.65, 5.3, 18.65], [0.0, 7.95, 20.31], [3.98, 6.63, 20.57], [1.33, 6.63, 20.57], [1.33, 9.28, 20.57], [3.98, 9.28, 20.57], [2.65, 5.3, 20.82], [0.0, 7.95, 22.48], [2.65, 5.3, 22.57], [0.0, 7.95, 24.23], [3.98, 6.63, 24.49], [1.33, 6.63, 24.49], [1.33, 9.28, 24.49], [3.98, 9.28, 24.49], [2.63, 5.29, 24.64], [0.53, 7.95, 26.36], [2.45, 5.1, 26.54], [5.29, 7.95, 27.99], [3.96, 6.68, 27.8], [1.18, 6.54, 28.77], [1.17, 9.37, 28.77], [3.96, 9.22, 27.8], [2.72, 5.42, 28.37], [3.31, 6.43, 30.12], [5.3, 13.26, 6.71], [0.01, 13.26, 8.39], [3.95, 11.9, 8.67], [1.35, 11.9, 8.67], [1.35, 14.61, 8.66], [3.94, 14.6, 8.66], [2.66, 10.61, 9.08], [5.3, 13.26, 10.71], [2.65, 10.6, 10.8], [0.0, 13.26, 12.47], [3.98, 11.93, 12.72], [1.33, 11.93, 12.72], [1.33, 14.58, 12.72], [3.98, 14.58, 12.72], [2.65, 10.6, 12.98], [0.0, 13.26, 14.64], [2.65, 10.6, 14.73], [0.0, 13.26, 16.39], [3.98, 11.93, 16.64], [1.33, 11.93, 16.64], [1.33, 14.58, 16.64], [3.98, 14.58, 16.64], [2.65, 10.6, 16.9], [0.0, 13.26, 18.56], [2.65, 10.6, 18.65], [0.0, 13.26, 20.31], [3.98, 11.93, 20.57], [1.33, 11.93, 20.57], [1.33, 14.58, 20.57], [3.98, 14.58, 20.57], [2.65, 10.6, 20.82], [0.0, 13.26, 22.48], [2.65, 10.6, 22.57], [0.0, 13.26, 24.23], [3.98, 11.93, 24.49], [1.33, 11.93, 24.49], [1.33, 14.58, 24.49], [3.98, 14.58, 24.49], [2.63, 10.62, 24.64], [5.2, 13.07, 26.48], [2.45, 10.8, 26.54], [0.04, 13.22, 28.22], [4.16, 11.69, 28.82], [1.45, 12.14, 28.91], [1.3, 14.6, 28.16], [3.96, 14.45, 28.76], [2.72, 10.49, 28.37], [3.3, 9.48, 30.12], [4.01, 4.77, 41.23], [4.83, 3.18, 38.78], [4.01, 4.77, 36.21], [4.85, 3.13, 33.64], [4.07, 4.7, 31.04], [4.01, 7.95, 41.23], [4.83, 6.36, 38.78], [4.01, 7.95, 36.21], [4.87, 6.27, 33.68], [4.02, 7.95, 31.32], [1.36, 6.36, 41.23], [2.18, 4.77, 38.78], [1.36, 6.36, 36.21], [2.21, 4.81, 33.66], [1.36, 6.41, 30.97], [4.01, 11.13, 41.23], [4.83, 9.54, 38.78], [4.01, 11.14, 36.21], [4.87, 9.64, 33.68], [4.07, 11.21, 31.04], [1.36, 9.54, 41.23], [2.18, 7.95, 38.78], [1.36, 9.54, 36.21], [2.12, 7.95, 33.65], [1.36, 9.5, 30.97], [4.01, 14.31, 41.23], [4.83, 12.72, 38.78], [4.01, 14.32, 36.21], [4.85, 12.78, 33.64], [3.98, 14.33, 30.93], [1.36, 12.72, 41.23], [2.18, 11.13, 38.78], [1.36, 12.73, 36.21], [2.21, 11.1, 33.66], [1.41, 12.58, 30.98], [4.01, 1.59, 41.23], [4.83, -0.01, 38.78], [4.01, 1.59, 36.21], [4.65, -0.0, 33.75], [3.98, 1.58, 30.93], [1.36, -0.01, 41.23], [2.18, 14.31, 38.78], [1.36, 0.0, 36.21], [2.18, 14.21, 33.7], [1.16, -0.0, 31.53], [1.36, 3.18, 41.23], [2.18, 1.58, 38.78], [1.36, 3.18, 36.21], [2.18, 1.7, 33.7], [1.41, 3.33, 30.98]], "largest_force_eV_per_A": 0.044}, "notes_on_the_results": {"warnings": ["Alone, the slab of WO₃ carries a field, by which its bare levels were moved 0.13 eV.", "WO₃'s bare levels, and so the dipole, are those of its partly filled plane, and may be far from a real surface's. So may the line-up, where the crystals hardly bond.", "The Fermi level has reached r²SCAN's own conduction band, whose carriers hold it back, so the barriers are less sure. The edges are read just behind the relaxed atoms.", "A negative barrier's size isn't reliable, since the edges were corrected after the charge had settled, and the k-mesh misses the band's extremum. It means that there is little or no barrier, and that the other is about the gap.", "The joined cell has rearranged, moving an atom of O in WO₃ by 1.3 Å, and another search could end elsewhere."]}, "run_times": ["structure search with the learned potential PET-MAD and D3 (194 atoms): 609 s on 16 vCPUs (AMD EPYC).", "r²SCAN+rVV10 potentials and edges of a bulk crystal in our DFT code (8 atoms): 8 s on 16 vCPUs (Intel Xeon).", "HSE06 band edges of a bulk crystal in our DFT code (8 atoms): 5 s on 16 vCPUs (AMD EPYC).", "r²SCAN+rVV10 relaxation of a slab in our DFT code, 4 runs (50 to 194 atoms): 141 to 3,797 s each on 16 vCPUs (AMD EPYC, Intel Xeon).", "r²SCAN+rVV10 single point of a slab in our DFT code, 3 runs (50 to 194 atoms): 107 to 560 s each on 16 vCPUs (AMD EPYC, Intel Xeon)."]}